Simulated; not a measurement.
{"series": "Core-level shifts of the host's atoms around a guest on a site of Si next to a vacancy of Zr in zircon, ZrSiO₄", "what_changes": "the guest and the charge, and with them at times the shape or the kind of site", "about": "These values are gathered from the members' own records, and the series may have further members that aren't given here. A pair of members is compared in the methods that have both. The methods disagree on it if two put it in opposite orders, each by more than any stated margin, and it's otherwise too close to tell if one is within that margin. Signs are counted likewise. A percentage is null where the mean size is within the margin. Agreement between methods doesn't show that they're right.", "quantities": [{"quantity": "the O 1s shift of any O that is bonded to H, or else of the defect's own O, or else of the one whose bonds it changes most, or if our count of bonds finds none, of the one within 5.5 Å that has the largest initial-state shift, against its own site in the perfect crystal (or, if it's on none, the mean of the sites), in eV", "methods_and_checks": ["Each is a ΔSCF shift in VASP, with a whole core hole, on r²SCAN's structure in a cell of 180 sites, and is positive for a higher binding energy. A small v is a vacancy. This method missed its lab check: r²SCAN's shifts of hosts' atoms were a mean 56% off those measured for the same bonds at surfaces, at interfaces and in films, mostly too large at charged defects and too small at neutral ones, and its shifts of guests were 89% off. That of Si–H in silicon had the wrong sign, and no metal's line was checked."], "members": [{"member": "P_Si–v_Zr(-1)", "note": "The O is on or near a site of its own, 1.9 Å from the nearest part of the defect, and has 1 O at 1.49 Å and 1 Si at 1.70 Å. Another O's initial-state shift in r²SCAN is the other way, -1.66 eV against this one's +1.85. With the hole the lowest empty level lies only 0.05 eV in r²SCAN and 0.04 eV in PBEsol above the highest filled one, at this k-point. So some charge may have fallen towards that hole, or another final state may lie close by, and this shift is less sure.", "r²SCAN": 1.73, "HSE06": 1.98, "PBEsol": 1.55}, {"member": "P_Si–v_Zr(-3)", "note": "The O is on or near a site of its own, 1.5 Å from the nearest part of the defect, and has 1 P at 1.50 Å and 1 Zr at 2.10 Å.", "r²SCAN": -0.51, "HSE06": -0.56, "PBEsol": -0.53}], "agreement": {"margin": 0.1, "all methods": {"on_each_member's_sign": {"agree": 2, "disagree": 0}, "on_each_pair's_order": {"agree": 1, "disagree": 0}}, "HSE06 against r²SCAN": {"on_each_member's_sign": {"agree": 2, "disagree": 0}, "on_each_pair's_order": {"agree": 1, "disagree": 0}, "mean_difference": 0.1, "mean_absolute_difference_as_percent_of_the_mean_size": 13.4, "mean_absolute_difference_in_changes_between_members_as_percent_of_their_mean_size": 13.4}, "PBEsol against r²SCAN": {"on_each_member's_sign": {"agree": 2, "disagree": 0}, "on_each_pair's_order": {"agree": 1, "disagree": 0}, "mean_difference": -0.1, "mean_absolute_difference_as_percent_of_the_mean_size": 8.9, "mean_absolute_difference_in_changes_between_members_as_percent_of_their_mean_size": 7.1}}}]}